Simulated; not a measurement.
{"material": "I4/mcm Zr₂Ni(101) on P6₃mc AlN(10-10)", "family": "metals on semiconductors and insulators", "design": {"substrate": "AlN", "film": "Zr2Ni", "fit": 1}, "method": "One abrupt interface between two stoichiometric slabs in vacuum, at 0 K, with the film strained to the substrate. Indices are on the axes of each space group's standard setting. Each crystal was relaxed beforehand in r²SCAN+rVV10 in VASP. The learned potential PET-MAD ranked its faces and endings, and with D3 chose the arrangement, and but for magnetic metals and some other magnets set the film's thinning and inner displacements and each slab's far face, which DFT holds as they are. r²SCAN+rVV10 in our DFT code (PAW, 480 eV, dipole correction) relaxed up to 6 Å on each side of the interface, and the same atoms of each slab alone, for up to three pairs of endings. The values are those of the pair with the highest work of separation less the cost of its two cuts, which is the potential's less what the bare slabs gain in DFT. Band edges are those of the unstrained bulk crystals in HSE06, plus any spin–orbit shift from r²SCAN in VASP, lined up by the atoms' potentials in each slab's middle, and followed to the interface along any field there.", "check_against_measurements": {"summary": "The barriers were compared with published measurements on 249 pairs, whatever face was measured and with a pair's two barriers related by its measured gap, and were 0.45 eV off for electrons and 0.53 for holes (root mean square), with the largest misses on wide gaps. Their differences between two substrates under one metal beat predicting none, though for electrons only narrowly without the gaps of over 5 eV, but those between two metals on one substrate didn't: they were 0.44 eV off against 0.38, though 70% of those measured at 0.2 eV or more had the right sign. The works were compared with those of 62 pairs, mostly from liquid drops on ceramics or glass and then raised by 28% (the median by which the solid metals' calculated surface energies exceed their liquids' measured surface tensions), and were 0.76 J/m² too high on average, most of all on nitrides, SiC and diamond, and their differences were worse than predicting none (1.04 against 0.54 J/m²). The dipole is unchecked. Where two metals' barriers were calculated to differ by 0.65 eV or more, the measured difference was typically a third of that, so a ranking of metals is the calculation's, and may not hold in real contacts. The 25 electron barriers that were calculated at 0.6 eV or less, with 1.5 eV or more for holes, were 0.5 eV too low on average. About a fifth of the library was added after this comparison: most of its magnets, ordered alloys and semimetals, every crystal of over 24 atoms, and those with Pr, Nd or a noble gas. Eleven electron barriers with those metals, seven of them Cr's, were then 0.77 eV off, or 0.43 without Cr on BN, which was 2.2 eV too low. Three more were stopped unfinished.", "properties": {"electron barrier": {"bar": "missed, with an error in a change of substrate of 0.63 eV, against a bar of 0.40 and 1.31 for predicting no change", "least_change_taken_as_resolved": "0.65 eV"}, "hole barrier": {"bar": "missed, with an error in a change of substrate of 0.80 eV, against a bar of 0.40 and 1.71 for predicting no change", "least_change_taken_as_resolved": "0.8 eV"}}, "failed": {"a barrier's change between two metals on one substrate": "an error of 0.44 eV, against a bar of 0.40 and 0.38 for predicting no change", "work of separation": "an error in a change of 1.04 J/m², against a bar of 0.45 and 0.54 for predicting no change"}}, "known_limit": "Against measurements of liquid metals on crystals with a gap, this method's works of separation did worse than predicting no change. They are those of ideal, clean faces, and can be many times the measured ones, above all on diamond, SiC and nitrides.", "warnings": ["Nothing tests how far the two crystals would react in time, or whether this interface could be grown. Other faces, endings or oxygen contents can give very different values."], "substrate": {"formula": "AlN", "space_group": "P6_3mc", "lattice_lengths_A": [3.102, 3.102, 4.972], "face": "(10-10)", "cells_in_the_ending": 1, "outer_planes_before_relaxing": "AlN, AlN at 0.9 Å, AlN at 2.7 Å", "on_the_relaxed_bare_face": "each element's outermost atom lies at a depth of 0.0 Å for N and 0.2 Å for Al", "hse06_gap_eV": 5.64, "r2scan_rvv10_gap_without_spin_orbit_coupling_eV": 4.88, "spin_orbit_coupling_included": false, "bare_ionisation_energy_eV": 6.85, "bare_electron_affinity_eV": 1.21}, "film": {"formula": "Zr2Ni", "space_group": "I4/mcm", "lattice_lengths_A": [6.451, 6.451, 5.235], "face": "(101)", "cells_in_the_ending": 1, "outer_planes_before_relaxing": "Zr, Ni at 0.3 Å, Zr at 0.7 Å, Zr at 2.0 Å", "on_the_relaxed_bare_face": "each element's outermost atom lies at a depth of 0.0 Å for Zr and 0.4 Å for Ni", "note": "The lattice lengths are the unstrained crystal's, and the bare levels the strained film's.", "bare_work_function_eV": 3.62}, "fit": "3 cells of Zr₂Ni(101) on 5 of AlN(10-10), with [10-1] along [2-423], in 77.1 Å² and 194 atoms; the film is strained by +0.4% and −4.5% in the plane and +2.4% along its normal", "values": {"electron_barrier_eV": 2.23, "hole_barrier_eV": 3.41, "work_of_separation_J_per_m2": 2.99, "shortest_distance_across_A": 2.15, "interface_dipole_eV": 0.18}, "standard_errors": {}, "definitions": {"electron_barrier_eV": "The substrate's conduction edge less the Fermi level.", "hole_barrier_eV": "The Fermi level less the substrate's valence edge.", "work_of_separation_J_per_m2": "The energy to part the interface into two relaxed slabs, with the film still strained.", "shortest_distance_across_A": "The shortest distance between an atom of the substrate and one of the film.", "interface_dipole_eV": "How far joining raises the film's levels against the substrate's, from where a common vacuum level puts them."}, "search": ["the learned potential PET-MAD, with D3's dispersion, relaxed 32 placings, and has a work of separation of 3.24 J/m² for this one", "AlN ends, before relaxing and in one cell of its face, in AlN, AlN at 0.9 Å, AlN at 2.7 Å", "Zr₂Ni ends, before relaxing and in one cell of its face, in Zr, Ni at 0.3 Å, Zr at 0.7 Å, Zr at 2.0 Å"], "other_endings": [], "bonding": "shortest distance across 2.15 Å (Zr–N, the film's atom first); contacts within 1.17 times their covalent radii and 0.7 Å of both atoms' shortest: Zr–N 14.3 per nm² at 2.15–2.80 Å, Ni–Al 3.9 per nm² at 2.45–2.51 Å, Zr–Al 14.3 per nm² at 2.74–3.04 Å", "structure": {"cell_A": [[-6.203, 4.972, 0.0], [-3.102, -9.944, 0.0], [0.0, 0.0, 43.2]], "symbols": "Al N Al N Al N Al N Al N Al N Al N Al N Al N Al N Al N Al N Al N Al N Al N Al N Al N Al N Al N Al N Al N Al N Al N Al N Al N Al N Al N Al N Al N Al N Al N Al N Al N Al N Al N Al N Al N Al N Al N Al N Al N Al N Al N Al N Al N Al N Al N Al N Al N Al N Al N Al N Al N Al N Al N Al N Al N Al N Al N Al N Al N Al N Al N Al N Al N Al N Al N Al N Al N Al N Zr Ni Zr Zr Ni Zr Zr Ni Zr Zr Ni Zr Zr Ni Zr Zr Ni Zr Zr Ni Zr Zr Ni Zr Zr Ni Zr Zr Ni Zr Zr Ni Zr Zr Ni Zr Zr Ni Zr Zr Ni Zr Zr Ni Zr Zr Ni Zr Zr Ni Zr Zr Ni Zr", "substrate_atoms": 140, "positions_from_the_learned_potential_A": [[-3.1, -0.13, 6.95], [-3.1, -1.88, 6.76], [-4.65, -2.47, 7.52], [-4.65, -4.37, 7.59], [-4.65, -0.02, 9.43], [-4.65, -1.91, 9.4], [-6.2, -2.48, 10.28], [-6.2, -4.39, 10.28], [-3.1, -0.01, 12.08], [-3.1, -1.91, 12.08], [-4.65, -2.49, 12.97], [-4.65, -4.39, 12.97], [-4.65, -0.01, 14.76], [-4.65, -1.91, 14.76], [-6.2, -2.49, 15.66], [-6.2, -4.39, 15.66], [-3.1, -0.01, 17.45], [-3.1, -1.91, 17.45], [-4.65, -2.49, 18.34], [-4.65, -4.39, 18.34], [-4.66, -0.01, 20.13], [-4.66, -1.91, 20.14], [-6.21, -2.51, 21.02], [-6.21, -4.4, 21.04], [-3.06, -0.06, 22.82], [-3.09, -1.94, 22.76], [-4.61, -2.59, 23.66], [-4.69, -4.46, 23.74], [-6.21, -5.11, 6.95], [-6.2, -6.86, 6.76], [-4.65, 2.5, 7.52], [-4.65, 0.6, 7.59], [-7.76, -4.99, 9.43], [-4.65, 3.06, 9.4], [-6.2, 2.49, 10.28], [-6.2, 0.59, 10.28], [-6.2, -4.98, 12.08], [-6.2, -6.88, 12.08], [-4.65, 2.48, 12.97], [-4.65, 0.58, 12.97], [-7.75, -4.98, 14.76], [-4.65, 3.07, 14.76], [-6.2, 2.48, 15.66], [-6.2, 0.58, 15.66], [-6.2, -4.98, 17.45], [-6.2, -6.88, 17.45], [-4.65, 2.48, 18.34], [-4.65, 0.58, 18.34], [-7.75, -4.98, 20.11], [-4.67, 3.06, 20.14], [-6.19, 2.48, 21.07], [-6.22, 0.59, 21.07], [-6.23, -5.06, 22.78], [-6.24, -6.94, 22.72], [-4.54, 2.33, 23.79], [-4.65, 0.47, 23.66], [-6.21, 4.84, 6.95], [-6.2, 3.09, 6.76], [-1.55, -2.47, 7.52], [-1.55, -4.37, 7.59], [-1.55, -0.02, 9.43], [-1.55, -1.91, 9.4], [-3.1, -2.48, 10.28], [-3.1, -4.39, 10.28], [-6.2, 4.96, 12.08], [-6.2, 3.07, 12.08], [-1.55, -2.49, 12.97], [-1.55, -4.39, 12.97], [-1.55, -0.01, 14.76], [-1.55, -1.91, 14.76], [-3.1, -2.49, 15.66], [-3.1, -4.39, 15.66], [-6.2, 4.96, 17.45], [-6.2, 3.07, 17.45], [-1.55, -2.49, 18.34], [-1.55, -4.39, 18.34], [-1.54, -0.01, 20.11], [-1.52, -1.9, 20.16], [-3.1, -2.49, 20.96], [-3.11, -4.39, 21.0], [-9.27, -4.93, 22.77], [-6.15, 3.09, 22.95], [-1.6, -2.47, 23.73], [-1.61, -4.38, 23.82], [-3.1, -5.11, 6.95], [-3.1, -6.86, 6.76], [-4.65, -7.44, 7.52], [-1.55, 0.6, 7.59], [-4.65, -4.99, 9.43], [-4.65, -6.88, 9.4], [-6.2, -7.45, 10.28], [-3.1, 0.59, 10.28], [-3.1, -4.98, 12.08], [-3.1, -6.88, 12.08], [-4.65, -7.47, 12.97], [-1.55, 0.58, 12.97], [-4.65, -4.98, 14.76], [-4.65, -6.88, 14.76], [-3.1, 2.48, 15.66], [-3.1, 0.58, 15.66], [-3.1, -4.98, 17.45], [-3.1, -6.88, 17.45], [-4.65, -7.47, 18.34], [-1.55, 0.58, 18.34], [-4.67, -4.99, 20.11], [-4.65, -6.88, 20.14], [-3.11, 2.43, 20.96], [-3.09, 0.55, 21.04], [-3.1, -4.92, 22.75], [-3.11, -6.83, 22.91], [-4.74, -7.49, 23.65], [-1.49, 0.57, 23.79], [-6.21, -0.13, 6.95], [-6.2, -1.88, 6.76], [-7.75, -2.47, 7.52], [-7.76, -4.37, 7.59], [-7.76, -0.02, 9.43], [-7.76, -1.91, 9.4], [-3.1, -7.45, 10.28], [-3.1, -9.36, 10.28], [-6.2, -0.01, 12.08], [-6.2, -1.91, 12.08], [-7.75, -2.49, 12.97], [-7.75, -4.39, 12.97], [-7.75, -0.01, 14.76], [-7.75, -1.91, 14.76], [-3.1, -7.47, 15.66], [-3.1, -9.36, 15.66], [-6.2, -0.01, 17.45], [-6.2, -1.91, 17.45], [-7.75, -2.49, 18.34], [-7.75, -4.39, 18.34], [-7.74, -0.01, 20.11], [-7.75, -1.9, 20.16], [-3.1, -7.44, 21.03], [-3.09, -9.34, 21.02], [-6.26, -0.04, 22.83], [-6.21, -1.94, 22.83], [-7.74, -2.5, 23.81], [-7.72, -4.43, 23.78], [-3.92, -7.15, 36.44], [-6.44, -6.55, 36.1], [-7.57, -4.18, 35.84], [-0.79, 0.15, 34.48], [-5.07, -7.5, 34.14], [-4.55, 3.16, 33.81], [-7.53, -4.18, 32.4], [-3.87, -8.46, 32.03], [-0.95, -1.18, 31.69], [-4.56, 3.19, 30.3], [-8.87, -4.47, 29.92], [-2.11, 1.2, 29.61], [-0.99, -1.18, 28.16], [-7.63, -5.43, 27.7], [-2.59, -8.14, 27.53], [-2.03, 1.03, 26.05], [-6.35, -6.75, 25.77], [-5.91, 4.23, 25.38], [-4.96, -2.18, 36.44], [-7.48, -1.58, 36.1], [-2.4, -4.18, 35.84], [-4.92, -4.82, 34.48], [-6.11, -2.53, 34.14], [-2.48, -6.79, 33.81], [-2.36, -4.18, 32.4], [-4.91, -3.49, 32.03], [-5.09, -6.16, 31.69], [-2.49, -6.78, 30.33], [-3.73, -4.47, 29.93], [-6.26, -3.81, 29.6], [-5.07, -6.15, 28.08], [-2.49, -5.44, 27.89], [-3.83, -3.14, 27.53], [-6.25, -4.14, 25.68], [-7.21, -1.74, 26.1], [-3.45, -5.67, 25.4], [-5.99, 2.79, 36.44], [-2.31, -1.58, 36.1], [-3.43, 0.79, 35.84], [-5.95, 0.15, 34.48], [-0.94, -2.53, 34.14], [-3.51, -1.82, 33.81], [-3.4, 0.79, 32.4], [-5.94, 1.48, 32.03], [-6.12, -1.18, 31.69], [-3.53, -1.81, 30.34], [-4.72, 0.55, 29.99], [-7.32, 1.24, 29.64], [-6.13, -1.08, 28.39], [-3.54, -0.44, 27.92], [-4.74, 1.91, 27.53], [-7.37, 1.08, 26.15], [-2.45, -1.63, 25.93], [-4.82, -0.47, 25.6]], "relaxed_positions_A": [[-3.1, -0.13, 6.95], [-3.1, -1.88, 6.76], [-4.65, -2.47, 7.52], [-4.65, -4.37, 7.59], [-4.65, -0.02, 9.43], [-4.65, -1.91, 9.4], [-6.2, -2.48, 10.28], [-6.2, -4.39, 10.28], [-3.1, -0.01, 12.08], [-3.1, -1.91, 12.08], [-4.65, -2.49, 12.97], [-4.65, -4.39, 12.97], [-4.65, -0.01, 14.76], [-4.65, -1.91, 14.76], [-6.2, -2.49, 15.66], [-6.2, -4.39, 15.66], [-3.1, -0.01, 17.45], [-3.1, -1.91, 17.45], [-4.65, -2.49, 18.34], [-4.65, -4.39, 18.34], [-4.67, -0.01, 20.16], [-4.67, -1.91, 20.13], [-6.21, -2.51, 21.05], [-6.2, -4.4, 21.03], [-3.06, -0.06, 22.84], [-3.13, -1.94, 22.77], [-4.63, -2.54, 23.79], [-4.69, -4.45, 23.78], [-6.21, -5.11, 6.95], [-6.2, -6.86, 6.76], [-4.65, 2.5, 7.52], [-4.65, 0.6, 7.59], [-7.76, -4.99, 9.43], [-4.65, 3.06, 9.4], [-6.2, 2.49, 10.28], [-6.2, 0.59, 10.28], [-6.2, -4.98, 12.08], [-6.2, -6.88, 12.08], [-4.65, 2.48, 12.97], [-4.65, 0.58, 12.97], [-7.75, -4.98, 14.76], [-4.65, 3.07, 14.76], [-6.2, 2.48, 15.66], [-6.2, 0.58, 15.66], [-6.2, -4.98, 17.45], [-6.2, -6.88, 17.45], [-4.65, 2.48, 18.34], [-4.65, 0.58, 18.34], [-7.75, -4.98, 20.13], [-4.67, 3.06, 20.13], [-6.19, 2.48, 21.09], [-6.22, 0.58, 21.08], [-6.22, -5.05, 22.81], [-6.23, -6.93, 22.72], [-4.55, 2.36, 23.79], [-4.65, 0.49, 23.66], [-6.21, 4.84, 6.95], [-6.2, 3.09, 6.76], [-1.55, -2.47, 7.52], [-1.55, -4.37, 7.59], [-1.55, -0.02, 9.43], [-1.55, -1.91, 9.4], [-3.1, -2.48, 10.28], [-3.1, -4.39, 10.28], [-6.2, 4.96, 12.08], [-6.2, 3.07, 12.08], [-1.55, -2.49, 12.97], [-1.55, -4.39, 12.97], [-1.55, -0.01, 14.76], [-1.55, -1.91, 14.76], [-3.1, -2.49, 15.66], [-3.1, -4.39, 15.66], [-6.2, 4.96, 17.45], [-6.2, 3.07, 17.45], [-1.55, -2.49, 18.34], [-1.55, -4.39, 18.34], [-1.55, -0.01, 20.13], [-1.53, -1.91, 20.15], [-3.11, -2.49, 20.99], [-3.11, -4.39, 21.0], [-9.27, -4.92, 22.76], [-6.17, 3.11, 22.94], [-1.62, -2.45, 23.75], [-1.61, -4.36, 23.82], [-3.1, -5.11, 6.95], [-3.1, -6.86, 6.76], [-4.65, -7.44, 7.52], [-1.55, 0.6, 7.59], [-4.65, -4.99, 9.43], [-4.65, -6.88, 9.4], [-6.2, -7.45, 10.28], [-3.1, 0.59, 10.28], [-3.1, -4.98, 12.08], [-3.1, -6.88, 12.08], [-4.65, -7.47, 12.97], [-1.55, 0.58, 12.97], [-4.65, -4.98, 14.76], [-4.65, -6.88, 14.76], [-3.1, 2.48, 15.66], [-3.1, 0.58, 15.66], [-3.1, -4.98, 17.45], [-3.1, -6.88, 17.45], [-4.65, -7.47, 18.34], [-1.55, 0.58, 18.34], [-4.66, -4.99, 20.13], [-4.64, -6.88, 20.13], [-3.11, 2.44, 20.98], [-3.09, 0.55, 21.03], [-3.11, -4.89, 22.79], [-3.11, -6.81, 22.92], [-4.74, -7.51, 23.67], [-1.49, 0.56, 23.75], [-6.21, -0.13, 6.95], [-6.2, -1.88, 6.76], [-7.75, -2.47, 7.52], [-7.76, -4.37, 7.59], [-7.76, -0.02, 9.43], [-7.76, -1.91, 9.4], [-3.1, -7.45, 10.28], [-3.1, -9.36, 10.28], [-6.2, -0.01, 12.08], [-6.2, -1.91, 12.08], [-7.75, -2.49, 12.97], [-7.75, -4.39, 12.97], [-7.75, -0.01, 14.76], [-7.75, -1.91, 14.76], [-3.1, -7.47, 15.66], [-3.1, -9.36, 15.66], [-6.2, -0.01, 17.45], [-6.2, -1.91, 17.45], [-7.75, -2.49, 18.34], [-7.75, -4.39, 18.34], [-7.74, -0.0, 20.14], [-7.76, -1.9, 20.15], [-3.1, -7.43, 21.06], [-3.09, -9.33, 21.01], [-6.27, -0.05, 22.89], [-6.21, -1.94, 22.83], [-7.74, -2.51, 23.84], [-7.73, -4.43, 23.76], [-3.9, -7.05, 36.49], [-6.42, -6.45, 36.14], [-7.54, -4.08, 35.88], [-0.76, 0.25, 34.52], [-5.05, -7.4, 34.19], [-4.52, 3.26, 33.86], [-7.51, -4.08, 32.45], [-3.85, -8.36, 32.08], [-0.93, -1.08, 31.74], [-4.51, 3.27, 30.39], [-8.84, -4.38, 29.96], [-2.1, 1.29, 29.66], [-0.92, -1.06, 28.24], [-7.57, -5.37, 27.79], [-2.51, -8.05, 27.51], [-1.97, 1.16, 26.17], [-6.5, -6.74, 25.81], [-5.96, 4.27, 25.39], [-4.93, -2.08, 36.49], [-7.45, -1.48, 36.14], [-2.37, -4.08, 35.88], [-4.9, -4.72, 34.52], [-6.08, -2.43, 34.19], [-2.45, -6.69, 33.86], [-2.34, -4.08, 32.45], [-4.88, -3.39, 32.08], [-5.06, -6.06, 31.74], [-2.43, -6.69, 30.37], [-3.72, -4.4, 29.94], [-6.27, -3.74, 29.63], [-5.0, -6.1, 28.15], [-2.42, -5.35, 27.92], [-3.84, -3.1, 27.5], [-6.25, -4.21, 25.74], [-7.03, -1.75, 26.06], [-3.46, -5.73, 25.42], [-5.97, 2.89, 36.49], [-2.28, -1.48, 36.14], [-3.41, 0.89, 35.88], [-5.93, 0.25, 34.52], [-0.91, -2.43, 34.19], [-3.49, -1.72, 33.86], [-3.37, 0.89, 32.45], [-5.92, 1.58, 32.08], [-6.1, -1.08, 31.74], [-3.51, -1.75, 30.38], [-4.7, 0.61, 30.05], [-7.31, 1.32, 29.69], [-6.07, -0.98, 28.37], [-3.47, -0.42, 27.99], [-4.76, 1.99, 27.62], [-7.37, 1.11, 26.15], [-2.4, -1.59, 25.98], [-4.67, -0.3, 25.66]], "largest_force_eV_per_A": 0.047}, "run_times": ["structure search with the learned potential PET-MAD and D3 (194 atoms): 554 s on 16 vCPUs (AMD EPYC).", "r²SCAN+rVV10 potentials and edges of a bulk crystal in our DFT code (4 atoms): 4 s on 16 vCPUs (AMD EPYC).", "HSE06 band edges of a bulk crystal in our DFT code (4 atoms): 8 s on 16 vCPUs (Intel Xeon).", "r²SCAN+rVV10 relaxation of a slab in our DFT code, 3 runs (54 to 194 atoms): 56 to 953 s each on 16 vCPUs (AMD EPYC, Intel Xeon).", "r²SCAN+rVV10 single point of a slab in our DFT code, 3 runs (54 to 194 atoms): 36 to 387 s each on 16 vCPUs (AMD EPYC, Intel Xeon)."]}